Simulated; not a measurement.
{"formula": "Ba5MnN5", "space_group": "C2/m", "property": "orbital make-up of the electronic states", "method": {"name": "r²SCAN, with Löwdin's projections of the states", "program": "our DFT code", "known_error": "In our tests on 61 crystals, our DFT code and VASP agreed within 0.05 eV on a centre and 1 point on a share nine times in ten, but another choice of orbitals often changes a share by 10 to 60% of itself, and typically moves a centre by 0.1 eV, or by 0.3 for an early metal's d and 0.7 for a metal's p."}, "notes": ["Our DFT code projects the states on free atoms' orbitals, made orthogonal by Löwdin's method, and our own script averages over energy, so counts and shares are approximate.", "A shell's centre is the mean energy of the middle 80% of its filled states, over all its element's atoms, and its marks are the means around their 10% and 90% points. Its count includes its share of the bonds, so a formally empty shell has one too.", "What a shell has below the lowest energy that is counted, as in the 2s bands of N, O and F, is left out, so its count can be short.", "Energies are from the valence-band top, and states are counted down to −12 eV, or −17 for Ba 5p. A shell may have gaps between its marks, so its centre is a mean and needn't be a level. Weight in a distant band can pull a mark far out, and the centre too.", "The shares of the highest filled and the lowest empty state are means over any states that are degenerate with them. Those within 0.3 eV can differ, since a flatter band nearby can outweigh that state.", "The rest of the states lies in shells that aren't named, such as most elements' outer s, or in no orbital, as between the atoms. Most metals' empty p shells aren't projected on, so their neighbours' counts and shares take in part of that weight.", "The empty d shell of Ba is projected on for the shares, and not for the counts.", "The d shell of Ba is wide enough to take in part of the neighbours' states, so its weight in the filled states can be too high.", "These states are calculated without spin–orbit coupling, which would split Ba 5p.", "The remaining notes are on the crystal's structure and ground state.", "r²SCAN can choose the wrong magnetic order, or give one to a crystal that really has none."], "caution": "The crystal's structure or ground state is in some doubt; see the notes after the results.", "values": {"filled_shells": {"Ba 5p": {"electrons_per_atom": 5.9, "centre_eV": -13.36, "lower_mark_eV": -14.8, "upper_mark_eV": -12.4}, "Mn 3d": {"electrons_per_atom": 5.0, "centre_eV": -4.53, "lower_mark_eV": -5.0, "upper_mark_eV": -2.3}, "N 2p": {"electrons_per_atom": 4.4, "centre_eV": -2.76, "lower_mark_eV": -4.6, "upper_mark_eV": -1.2}}, "shares_within_0.3_eV_of_the_valence_band_top_percent": {"N 2p": 32, "Mn 3d": 27, "Ba 5d": 24, "the rest": 17}, "shares_within_0.3_eV_of_the_conduction_band_bottom_percent": {"N 2p": 35, "Mn 3d": 35, "Ba 5d": 19, "the rest": 11}, "shares_of_the_highest_filled_state_percent": {"N 2p": 42, "Mn 3d": 34, "Ba 5d": 15, "the rest": 10}, "shares_of_the_lowest_empty_state_percent": {"N 2p": 31, "Mn 3d": 30, "Ba 5d": 21, "the rest": 19}}, "structure": {"cell": {"a": 10.51, "b": 11.713, "c": 9.437, "beta": 111.1}, "sites": [["Ba", "4i", 0.0757, 0, 0.2026], ["Ba", "4i", 0.3345, 0, 0.0086], ["Ba", "4i", 0.3875, 0, 0.6145], ["Ba", "8j", 0.1724, 0.2645, 0.7584], ["Mn", "4g", 0, 0.2428, 0], ["N", "4i", 0.3508, 0, 0.3113], ["N", "8j", 0.0602, 0.3264, 0.1606], ["N", "8j", 0.1293, 0.153, 0.9935]], "relaxed_in": "r²SCAN", "starting_structure": "a guess, made by putting other elements into another crystal's structure, and relaxing or resizing it with learned potentials"}, "ground_state": {"method": "r²SCAN", "program": "our DFT code", "energy_above_hull_meV_per_atom": 0, "magnetic_order": "antiferromagnetic"}, "notes_on_the_results": {"notes": ["The highest energy at which Ba 5p holds most of the states is −12.35 eV, and the next band begins 1.05 eV above that.", "The remaining notes are on the crystal's structure and ground state.", "Calculated moments can open a gap as narrow as this crystal's in one that is really a metal, as r²SCAN's do in TaSe₂, though a real gap may also be wider."]}, "run_times": {"this_property": ["Our DFT code, r²SCAN single point with density of states, 2 runs (44 atoms, 36 k-points, 240-point k-mesh for the density of states, spin-polarised): 9.9 to 10 min each on 16 vCPUs (AMD EPYC).", "Of these, the runs added for the analysis of the shells (methods run: r²SCAN) used 2.6 vCPU-hours.", "Of these, the runs added for the analysis of the band edges (methods run: r²SCAN) used 2.7 vCPU-hours.", "A calculation may also rest on runs that weren't added for it."]}}